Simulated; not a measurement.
{"property": "nucleation of a metal on a surface: a small cluster, flat against heaped", "metal": "Sn", "atoms": 5, "substrate": "Si(111), with one H on each top Si atom", "series": ["Sn clusters on Si(111), with one H on each top Si atom, by the number of atoms", "Clusters of 5 atoms on Si(111), with one H on each top Si atom, by the metal", "Clusters of 5 Sn atoms, by the substrate"], "slab": "The slab was cut from the bulk crystal, with 3 bilayers and an H-capped back. The lowest bilayer and its H are held. Its cell has 72 atoms.", "method": "Plane-wave PAW DFT, with a dipole correction, a 2×2 k-mesh and 0.03 eV of Gaussian smearing, from which the energies are extrapolated to none. r²SCAN+rVV10 (cutoff 510 eV) chose the structures. PBEsol (510 eV) and rev-vdW-DF2 (510 eV) relaxed those again wherever they give a value, with no wider search. All are on r²SCAN+rVV10's lattice. In the DFT code each final energy had a search for lower electronic states with collinear spins, which doesn't try every magnetic order. There is no spin–orbit, zero-point or thermal term, and no vibrations were calculated. The free atom is in each method's lowest state, which needn't be the real atom's.", "search": "The learned potentials PET-MAD-S v1.6.0 and PET-OMat-S v1.0.0 (with D3) and a third one relaxed 470 random, grown and altered starts, and any that split or came within 4.3 Å of its periodic image was dropped. r²SCAN+rVV10 at 450 eV on a 1×1 k-mesh shifted off Γ began to relax 19 of their low structures, and went on with 9, of which 5 had the full settings. A potential also chose some of the relaxations' steps, but every structure here ends on DFT's own forces (at most 0.06 eV/Å, or 0.08 in the other relaxed methods). In PBEsol the lone adatom is a lower one, at another site or spin than the one that is printed, from a separate search for its diffusion in the same cell. The clusters had no such search, so that is left out of the agreement on the binding's sign.", "definitions": "A cluster is heaped if an atom sits on top of others, or stands over 1.2 Å above one and clearly further from the slab, so an upright one counts. Any other is called flat, and can be tilted, puckered or even three-dimensional. Either may be a saddle. One under which a bond of the slab has parted counts apart, as reacted. Reactions, alloying and defects weren't searched for. But for their difference, the energies are of the lower of flat and heaped, and a positive binding is a gain.", "known_errors": "This method missed our own marks against measurements. In r²SCAN+rVV10, dimers' binding on metals had a median error of 47% (0.09 eV; always guessing the measured median gives 34%), too strong in 6 of 14, with the right sign in 10 of 11 changes over 0.1 eV. Lone atoms' binding, nearly all on metals, had a median error of 26% (0.53 eV; always guessing the measured median gives 15%), too strong in 21 of 26, with the right sign in 48 of 62 changes over 0.1 eV. Whether the flat cluster of six is the lower gave the observed wetting in 50 of 59 pairs, and wrongly said 'wets' in 9 and 'does not wet' in 0, while guessing that metals alone are wetted gets 50. No nitride, silica or passivated face was among these. A search of twice the effort from another seed, on 25 random pairs of this sort, ended over 0.1 eV lower for 8 of 129 structures and as much higher for 1 (by at most 1.2 eV, or 11% of that one's binding against free atoms). It found 6 forms that the first hadn't, and missed 3. With a denser mesh (and a metal one layer thicker) or a wider sheet, the binding per atom of 12 clusters of four against free atoms moved by at most 0.09 eV (2%). Heaped less flat moved by at most 0.11 eV (10% of its mean size), but for one case whose new search missed the lowest heap, by 2.0 eV.", "doubts": ["Some of these results are doubtful; see the notes after them."], "energies_eV": {"heaped less flat, for the whole cluster (positive if flat is lower)": {"r²SCAN+rVV10": -0.96, "PBEsol": -1.15, "rev-vdW-DF2": -0.97}, "binding per atom, against lone adatoms": {"r²SCAN+rVV10": 1.77, "PBEsol": 1.66, "rev-vdW-DF2": 1.79}, "binding of the last atom, against a lone adatom": {"r²SCAN+rVV10": 2.46, "PBEsol": 2.41, "rev-vdW-DF2": 2.38}, "binding per atom, against free atoms": {"r²SCAN+rVV10": 2.57, "PBEsol": 2.77, "rev-vdW-DF2": 2.58}, "binding against two clusters, of 3 and 2 atoms": {"r²SCAN+rVV10": 3.5, "PBEsol": 3.06, "rev-vdW-DF2": 3.15}}, "agreement_on_the_sign": {"heaped less flat, for the whole cluster (positive if flat is lower)": "all 3 methods agree", "binding per atom, against lone adatoms": "all 2 methods agree"}, "reacted_over_the_lowest_intact_in_r²SCAN+rVV10_eV": -0.4, "structures_in_r²SCAN+rVV10": {"surface_cell_ang": [[11.53, 0.0], [-5.77, 9.99]], "flat": {"shape": "three-dimensional", "raised_atoms": 0, "distances_between_neighbours_ang": [2.82, 2.83, 2.86, 2.86, 2.88, 2.97, 2.98], "each_atom's_nearest_in_the_slab_ang": ["H 2.58", "H 3.51", "H 3.26", "H 3.14", "H 3.02"], "heights_over_the_clean_slab's_highest_atom_but_H_ang": [4.05, 4.78, 4.11, 4.5, 4.34], "largest_move_of_a_slab_atom_but_H_ang": 0.03, "bader_charge_e": 0.1, "atoms'_Hirshfeld_moments_muB": [0.3, 0.3, 0.7, 0.6, 0.0], "moment_of_the_cell_muB": 2.0, "highest_filled_and_lowest_empty_level_on_the_mesh_from_the_vacuum_eV": [-4.65, -3.94], "binding_within_the_cluster_lifted_off_and_frozen_eV": 11.4, "binding_of_that_frozen_cluster_to_the_slab_eV": 0.51, "distance_to_its_periodic_image_ang": 6.0, "atoms_from_its_middle_ang": ["Sn -0.82 1.88 -0.31", "Sn -1.90 -0.69 0.43", "Sn -0.28 -2.95 -0.25", "Sn 1.98 2.20 0.14", "Sn 1.02 -0.45 -0.02"], "nearest_slab_atoms_ang": ["H -1.02 1.92 -2.88", "H 0.94 -1.41 -2.88", "H 2.85 1.92 -2.86", "H -1.01 -4.75 -2.86"]}, "heaped": {"shape": "three-dimensional", "raised_atoms": 2, "distances_between_neighbours_ang": [2.8, 2.8, 2.8, 2.8, 2.81, 2.81, 3.57, 3.65], "each_atom's_nearest_in_the_slab_ang": ["H 3.79", "H 5.54", "H 3.84", "H 2.82", "H 2.92, H 3.27, H 3.30"], "heights_over_the_clean_slab's_highest_atom_but_H_ang": [4.78, 7.02, 4.93, 3.68, 3.71], "largest_move_of_a_slab_atom_but_H_ang": 0.03, "bader_charge_e": 0.09, "atoms'_Hirshfeld_moments_muB": [0.0, 0.0, 0.0, 0.0, 0.0], "moment_of_the_cell_muB": 0.0, "highest_filled_and_lowest_empty_level_on_the_mesh_from_the_vacuum_eV": [-5.01, -3.73], "binding_within_the_cluster_lifted_off_and_frozen_eV": 12.38, "binding_of_that_frozen_cluster_to_the_slab_eV": 0.49, "distance_to_its_periodic_image_ang": 8.0, "atoms_from_its_middle_ang": ["Sn 0.88 -1.55 -0.05", "Sn 0.06 -0.07 2.20", "Sn -0.88 1.55 0.10", "Sn 1.55 0.94 -1.14", "Sn -1.62 -0.87 -1.12"], "nearest_slab_atoms_ang": ["H 0.00 0.10 -3.34", "H -1.90 -3.26 -3.33", "H -3.85 0.12 -3.33", "H 3.88 0.09 -3.33", "H 1.94 3.45 -3.33"]}, "reacted": {"shape": "three-dimensional", "distances_between_neighbours_ang": [2.86, 2.89, 2.89, 2.93, 3.0, 3.03, 3.04, 3.14, 3.18], "each_atom's_nearest_in_the_slab_ang": ["H 3.54", "H 2.00", "H 2.07, Si 2.58", "H 3.17", "H 2.23"], "heights_over_the_clean_slab's_highest_atom_but_H_ang": [5.36, 4.4, 2.52, 4.21, 4.03], "slab_bonds_parted": {"H–Si": 1}, "largest_move_of_a_slab_atom_but_H_ang": 0.04, "bader_charge_e": 0.43, "atoms'_Hirshfeld_moments_muB": [0.0, 0.0, 0.0, 0.0, 0.0], "moment_of_the_cell_muB": 0.0, "highest_filled_and_lowest_empty_level_on_the_mesh_from_the_vacuum_eV": [-4.97, -3.69], "distance_to_its_periodic_image_ang": 7.5, "atoms_from_its_middle_ang": ["Sn 0.64 -1.03 1.25", "Sn -0.81 1.63 0.29", "Sn 0.16 -0.69 -1.58", "Sn -2.13 -0.98 0.10", "Sn 2.14 1.06 -0.07"], "nearest_slab_atoms_ang": ["H 0.33 1.36 -1.34", "Si 0.20 -0.47 -4.15", "H 2.14 2.91 -2.62", "H -3.68 -0.45 -2.61", "H -1.74 2.89 -2.61"]}}, "lone_adatom": {"binding_against_the_free_atom_eV": {"r²SCAN+rVV10": 0.8, "PBEsol": 1.11, "rev-vdW-DF2": 0.79}, "in_r²SCAN+rVV10": {"each_atom's_nearest_in_the_slab_ang": ["H 2.00"], "heights_over_the_clean_slab's_highest_atom_but_H_ang": [2.61], "largest_move_of_a_slab_atom_but_H_ang": 0.07, "bader_charge_e": 0.21, "atoms'_Hirshfeld_moments_muB": [1.3], "moment_of_the_cell_muB": 2.0, "highest_filled_and_lowest_empty_level_on_the_mesh_from_the_vacuum_eV": [-4.42, -3.67]}}, "free_atom's_unpaired_electrons": {"r²SCAN+rVV10": 2.0, "PBEsol": 2.0, "rev-vdW-DF2": 2.0, "HSE06+D3(BJ)": 2.0}, "clean_slab_in_r²SCAN+rVV10": {"band_edges_from_the_vacuum_on_a_3x3_mesh_through_Gamma_eV": [-4.92, -3.63]}, "other_runs": "Those of the lone adatom, the clean slab and the other references are in this pair's record of two atoms, and each smaller cluster's in its own.", "notes_on_the_results": {"doubts": ["The lowest cluster of 2 lies at another depth than this size's, by over 1.5 Å. So a binding that counts from such a one includes a change of place, and can be large and of either sign.", "The lone adatom is only metastable. A separate search found one that stretches or opens a bond of the surface, and is more strongly bound by 0.67 eV in PBEsol (38% of its binding), 0.83 eV in rev-vdW-DF2 (51% of its binding) and 0.75 eV in r²SCAN+rVV10 (48% of its binding).", "With 2, 3, 4 and 5 Sn a reacted structure lies lower in r²SCAN+rVV10, so the intact ones that the energies use are only metastable.", "The program questioned the state or energy of the free atom in PBEsol (fractionally_occupied_shell) and the free atom in rev-vdW-DF2 (fractionally_occupied_shell)."]}, "run_times": ["relaxations with a learned potential, and not DFT, 5 runs (77 atoms): 1 to 19 s each on one shared H100.", "search for a cluster's structures on the learned potential PET-MAD-S v1.6.0 (77 atoms): 415 s on 8 vCPUs (AMD EPYC).", "search for a cluster's structures on the learned potential PET-OMat-S v1.0.0 (77 atoms): 430 s on 8 vCPUs (AMD EPYC).", "r²SCAN+rVV10 points of a first look at a cluster, in the DFT code, 7 runs (77 atoms): 73 to 271 s each on 8 vCPUs (AMD EPYC, Intel Xeon).", "r²SCAN+rVV10 points of a first look at a cluster (first steps chosen on PET-MAD-S v1.6.0, corrected to them), in the DFT code, 6 runs (77 atoms): 68 to 192 s each on 8 vCPUs (AMD EPYC, AMD EPYC 9755, Intel Xeon).", "r²SCAN+rVV10 points of a first look at a cluster (first steps chosen on PET-OMat-S v1.0.0, corrected to them), in the DFT code, 6 runs (77 atoms): 88 to 306 s each on 8 vCPUs (Intel Xeon).", "r²SCAN+rVV10 points that relax a cluster, in the DFT code, 2 runs (77 atoms): 36 to 91 s each on 8 vCPUs (Intel Xeon).", "r²SCAN+rVV10 points that relax a cluster (first steps chosen on PET-OMat-S v1.0.0, corrected to them), in the DFT code, 4 runs (77 atoms): 52 to 103 s each on 8 vCPUs (AMD EPYC, AMD EPYC 9755, Intel Xeon).", "r²SCAN+rVV10 points that relax a cluster, with the search for lower states, in the DFT code, 3 runs (77 atoms): 142 to 365 s each on 16 vCPUs (AMD EPYC, Intel Xeon, Intel Xeon 6975P-C).", "r²SCAN+rVV10 points that relax a cluster, with the search for lower states (first steps chosen on PET-OMat-S v1.0.0, corrected to them), in the DFT code, 2 runs (77 atoms): 200 to 728 s each on 16 vCPUs (AMD EPYC, Intel Xeon 6975P-C).", "PBEsol points that relax a cluster, with the search for lower states (first steps chosen on PET-OMat-S v1.0.0, corrected to them), in the DFT code (77 atoms): 149 s on 16 vCPUs (AMD EPYC).", "rev-vdW-DF2 points that relax a cluster, with the search for lower states (first steps chosen on PET-OMat-S v1.0.0, corrected to them), in the DFT code (77 atoms): 675 s on 16 vCPUs (Intel Xeon).", "r²SCAN+rVV10 single points of a cluster lifted off its slab, with the search for lower states, in the DFT code, 2 runs (5 atoms): 118 to 134 s each on 8 vCPUs (AMD EPYC, Intel Xeon).", "PBEsol points that relax a cluster, with the search for lower states, in the DFT code (77 atoms): 118 s on 16 vCPUs (Intel Xeon 6975P-C).", "rev-vdW-DF2 points that relax a cluster, with the search for lower states, in the DFT code (77 atoms): 87 s on 16 vCPUs (AMD EPYC)."]}